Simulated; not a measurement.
{"material": "Fm-3m ThP(100) on P6₃mc CdS(10-10)", "family": "metals on semiconductors and insulators", "design": {"substrate": "CdS", "film": "ThP", "fit": 1}, "method": "One abrupt interface between two stoichiometric slabs in vacuum, at 0 K, with the film strained to the substrate. Indices are on the axes of each space group's standard setting. Each crystal was relaxed beforehand in r²SCAN+rVV10 in VASP. The learned potential PET-MAD ranked its faces and endings, and with D3 chose the arrangement, and but for magnetic metals and some other magnets set the film's thinning and inner displacements and each slab's far face, which DFT holds as they are. r²SCAN+rVV10 in our DFT code (PAW, 480 eV, dipole correction) relaxed up to 6 Å on each side of the interface, and the same atoms of each slab alone, for up to three pairs of endings. The values are those of the pair with the highest work of separation less the cost of its two cuts, which is the potential's less what the bare slabs gain in DFT. Band edges are those of the unstrained bulk crystals in HSE06, plus any spin–orbit shift from r²SCAN in VASP, lined up by the atoms' potentials in each slab's middle, and followed to the interface along any field there.", "check_against_measurements": {"summary": "The barriers were compared with published measurements on 249 pairs, whatever face was measured and with a pair's two barriers related by its measured gap, and were 0.45 eV off for electrons and 0.53 for holes (root mean square), with the largest misses on wide gaps. Their differences between two substrates under one metal beat predicting none, though for electrons only narrowly without the gaps of over 5 eV, but those between two metals on one substrate didn't: they were 0.44 eV off against 0.38, though 70% of those measured at 0.2 eV or more had the right sign. The works were compared with those of 62 pairs, mostly from liquid drops on ceramics or glass and then raised by 28% (the median by which the solid metals' calculated surface energies exceed their liquids' measured surface tensions), and were 0.76 J/m² too high on average, most of all on nitrides, SiC and diamond, and their differences were worse than predicting none (1.04 against 0.54 J/m²). The dipole is unchecked. Where two metals' barriers were calculated to differ by 0.65 eV or more, the measured difference was typically a third of that, so a ranking of metals is the calculation's, and may not hold in real contacts. The 25 electron barriers that were calculated at 0.6 eV or less, with 1.5 eV or more for holes, were 0.5 eV too low on average. About a fifth of the library was added after this comparison: most of its magnets, ordered alloys and semimetals, every crystal of over 24 atoms, and those with Pr, Nd or a noble gas. Eleven electron barriers with those metals, seven of them Cr's, were then 0.77 eV off, or 0.43 without Cr on BN, which was 2.2 eV too low. Three more were stopped unfinished.", "properties": {"electron barrier": {"bar": "missed, with an error in a change of substrate of 0.63 eV, against a bar of 0.40 and 1.31 for predicting no change", "least_change_taken_as_resolved": "0.65 eV"}, "hole barrier": {"bar": "missed, with an error in a change of substrate of 0.80 eV, against a bar of 0.40 and 1.71 for predicting no change", "least_change_taken_as_resolved": "0.8 eV"}}, "failed": {"a barrier's change between two metals on one substrate": "an error of 0.44 eV, against a bar of 0.40 and 0.38 for predicting no change", "work of separation": "an error in a change of 1.04 J/m², against a bar of 0.45 and 0.54 for predicting no change"}}, "known_limit": "Against measurements of liquid metals on crystals with a gap, this method's works of separation did worse than predicting no change. They are those of ideal, clean faces, and can be many times the measured ones, above all on diamond, SiC and nitrides.", "warnings": ["Nothing tests how far the two crystals would react in time, or whether this interface could be grown. Other faces, endings or oxygen contents can give very different values."], "caution": "Some of these results are doubtful; see the notes after them.", "substrate": {"formula": "CdS", "space_group": "P6_3mc", "lattice_lengths_A": [4.149, 4.149, 6.761], "face": "(10-10)", "cells_in_the_ending": 1, "outer_planes_before_relaxing": "CdS, CdS at 1.2 Å", "on_the_relaxed_bare_face": "each element's outermost atom lies at a depth of 0.0 Å for S and 0.8 Å for Cd", "hse06_gap_eV": 2.19, "r2scan_rvv10_gap_without_spin_orbit_coupling_eV": 1.59, "spin_orbit_coupling_included": true, "bare_ionisation_energy_eV": 6.74, "bare_electron_affinity_eV": 4.55}, "film": {"formula": "ThP", "space_group": "Fm-3m", "lattice_lengths_A": [5.854, 5.854, 5.854], "face": "(100)", "cells_in_the_ending": 1, "outer_planes_before_relaxing": "ThP, ThP at 2.9 Å", "on_the_relaxed_bare_face": "each element's outermost atom lies at a depth of 0.0 Å for P and 0.2 Å for Th", "note": "The lattice lengths are the unstrained crystal's, and the bare levels the strained film's.", "bare_work_function_eV": 2.91}, "fit": "5 cells of ThP(100) on 3 of CdS(10-10), with [011] along [1-210], in 84.2 Å² and 112 atoms; the film is strained by +0.2% and −2.0% in the plane and +0.4% along its normal", "values": {"electron_barrier_eV": 0.13, "hole_barrier_eV": 2.06, "work_of_separation_J_per_m2": 0.92, "shortest_distance_across_A": 2.81, "interface_dipole_eV": -1.77}, "standard_errors": {"electron_barrier_eV": 0.2, "hole_barrier_eV": 0.2, "interface_dipole_eV": 0.2}, "definitions": {"electron_barrier_eV": "The substrate's conduction edge less the Fermi level.", "hole_barrier_eV": "The Fermi level less the substrate's valence edge.", "work_of_separation_J_per_m2": "The energy to part the interface into two relaxed slabs, with the film still strained.", "shortest_distance_across_A": "The shortest distance between an atom of the substrate and one of the film.", "interface_dipole_eV": "How far joining raises the film's levels against the substrate's, from where a common vacuum level puts them.", "standard_errors": "Rough allowances for tied endings, a field in a slab, charge in r²SCAN's bands or a semimetal's gap on the k-mesh. They aren't statistical, and leave out the method's own error."}, "search": ["the learned potential PET-MAD, with D3's dispersion, relaxed 32 placings, and has a work of separation of 0.89 J/m² for this one", "CdS ends, before relaxing and in one cell of its face, in CdS, CdS at 1.2 Å", "ThP ends, before relaxing and in one cell of its face, in ThP, ThP at 2.9 Å"], "other_endings": [], "bonding": "shortest distance across 2.81 Å (P–Cd, the film's atom first); contacts within 1.17 times their covalent radii and 0.7 Å of both atoms' shortest: P–Cd 2.4 per nm² at 2.81–2.87 Å, Th–S 4.8 per nm² at 2.87–3.28 Å, Th–Cd 5.9 per nm² at 3.11–3.55 Å", "structure": {"cell_A": [[4.149, 0.0, 0.0], [0.0, 20.282, 0.0], [0.0, 0.0, 44.8]], "symbols": "Cd S Cd S Cd S Cd S Cd S Cd S Cd S Cd S Cd S Cd S Cd S Cd S Cd S Cd S Cd S Cd S Cd S Cd S Cd S Cd S Cd S Cd S Cd S Cd S Cd S Cd S Cd S Cd S Cd S Cd S Cd S Cd S Cd S Cd S Cd S Cd S Th P Th P Th P Th P Th P Th P Th P Th P Th P Th P Th P Th P Th P Th P Th P Th P Th P Th P Th P Th P", "substrate_atoms": 72, "positions_from_the_learned_potential_A": [[2.08, 19.83, 7.76], [2.07, 4.02, 7.01], [0.0, 3.36, 8.25], [0.0, 0.77, 8.39], [0.0, 20.23, 10.81], [0.0, 4.18, 10.71], [2.07, 3.38, 11.94], [2.07, 0.84, 11.94], [2.07, 0.0, 14.33], [2.07, 4.22, 14.33], [0.0, 3.38, 15.53], [0.0, 0.84, 15.53], [4.15, 0.0, 17.93], [4.15, 4.22, 17.93], [2.07, 3.38, 19.12], [2.07, 0.84, 19.12], [2.07, 0.0, 21.52], [2.07, 4.22, 21.52], [0.01, 3.45, 22.75], [4.14, 0.89, 22.68], [0.06, 20.02, 24.89], [0.3, 4.22, 25.23], [2.46, 3.06, 26.25], [2.12, 0.57, 26.13], [2.08, 6.3, 7.76], [2.07, 10.78, 7.01], [0.0, 10.13, 8.25], [0.0, 7.54, 8.39], [0.0, 6.71, 10.81], [0.0, 10.94, 10.71], [2.07, 10.14, 11.94], [2.07, 7.6, 11.94], [2.07, 6.76, 14.33], [2.07, 10.98, 14.33], [0.0, 10.14, 15.53], [0.0, 7.6, 15.53], [4.15, 6.76, 17.93], [4.15, 10.98, 17.93], [2.07, 10.14, 19.12], [2.07, 7.6, 19.12], [2.07, 6.76, 21.52], [2.07, 10.98, 21.52], [4.15, 10.11, 22.65], [4.13, 7.56, 22.75], [3.95, 6.77, 25.15], [0.03, 11.12, 24.99], [2.14, 10.37, 26.2], [1.87, 7.8, 26.21], [2.08, 13.07, 7.76], [2.07, 17.54, 7.01], [0.0, 16.89, 8.25], [0.0, 14.3, 8.39], [0.0, 13.47, 10.81], [0.0, 17.7, 10.71], [2.07, 16.9, 11.94], [2.07, 14.36, 11.94], [2.07, 13.52, 14.33], [2.07, 17.74, 14.33], [0.0, 16.9, 15.53], [0.0, 14.36, 15.53], [4.15, 13.52, 17.93], [4.15, 17.74, 17.93], [2.07, 16.9, 19.12], [2.07, 14.36, 19.12], [2.07, 13.52, 21.52], [2.07, 17.74, 21.52], [4.14, 16.86, 22.64], [4.11, 14.34, 22.75], [3.71, 13.64, 25.15], [0.82, 17.62, 24.95], [3.07, 16.94, 26.38], [1.61, 14.24, 26.51], [3.42, 6.45, 37.59], [1.35, 8.48, 37.79], [1.34, 8.48, 34.79], [3.42, 6.45, 34.8], [3.42, 6.47, 31.94], [1.34, 8.5, 31.84], [1.36, 8.42, 28.94], [3.43, 6.43, 29.02], [3.42, 2.39, 37.59], [1.35, 4.42, 37.79], [1.34, 4.43, 34.79], [3.42, 2.4, 34.8], [3.42, 2.39, 31.9], [1.35, 4.43, 31.9], [1.32, 4.48, 29.12], [3.44, 2.46, 28.92], [3.42, 18.62, 37.59], [1.35, 0.37, 37.79], [1.34, 0.37, 34.79], [3.42, 18.62, 34.8], [3.42, 18.63, 31.87], [1.35, 0.37, 31.82], [1.38, 0.39, 28.88], [3.43, 18.65, 28.93], [3.42, 14.56, 37.59], [1.35, 16.59, 37.79], [1.34, 16.6, 34.79], [3.42, 14.57, 34.8], [3.42, 14.56, 31.95], [1.34, 16.6, 31.81], [1.28, 16.51, 28.86], [3.42, 14.55, 29.13], [3.42, 10.51, 37.59], [1.35, 12.53, 37.79], [1.34, 12.54, 34.79], [3.42, 10.51, 34.8], [3.41, 10.51, 31.86], [1.34, 12.53, 31.82], [1.35, 12.62, 28.9], [3.4, 10.52, 28.79]], "relaxed_positions_A": [[2.08, 19.83, 7.76], [2.07, 4.02, 7.01], [0.0, 3.36, 8.25], [0.0, 0.77, 8.39], [0.0, 20.23, 10.81], [0.0, 4.18, 10.71], [2.07, 3.38, 11.94], [2.07, 0.84, 11.94], [2.07, 0.0, 14.33], [2.07, 4.22, 14.33], [0.0, 3.38, 15.53], [0.0, 0.84, 15.53], [4.15, 0.0, 17.93], [4.15, 4.22, 17.93], [2.07, 3.38, 19.12], [2.07, 0.84, 19.12], [2.07, 0.0, 21.52], [2.07, 4.22, 21.52], [0.01, 3.46, 22.8], [4.14, 0.9, 22.67], [0.06, 20.0, 24.88], [0.36, 4.23, 25.29], [2.54, 3.01, 26.3], [2.13, 0.55, 26.11], [2.08, 6.3, 7.76], [2.07, 10.78, 7.01], [0.0, 10.13, 8.25], [0.0, 7.54, 8.39], [0.0, 6.71, 10.81], [0.0, 10.94, 10.71], [2.07, 10.14, 11.94], [2.07, 7.6, 11.94], [2.07, 6.76, 14.33], [2.07, 10.98, 14.33], [0.0, 10.14, 15.53], [0.0, 7.6, 15.53], [4.15, 6.76, 17.93], [4.15, 10.98, 17.93], [2.07, 10.14, 19.12], [2.07, 7.6, 19.12], [2.07, 6.76, 21.52], [2.07, 10.98, 21.52], [4.15, 10.1, 22.68], [4.13, 7.56, 22.74], [3.96, 6.78, 25.17], [0.02, 11.1, 25.0], [2.13, 10.38, 26.25], [1.88, 7.8, 26.2], [2.08, 13.07, 7.76], [2.07, 17.54, 7.01], [0.0, 16.89, 8.25], [0.0, 14.3, 8.39], [0.0, 13.47, 10.81], [0.0, 17.7, 10.71], [2.07, 16.9, 11.94], [2.07, 14.36, 11.94], [2.07, 13.52, 14.33], [2.07, 17.74, 14.33], [0.0, 16.9, 15.53], [0.0, 14.36, 15.53], [4.15, 13.52, 17.93], [4.15, 17.74, 17.93], [2.07, 16.9, 19.12], [2.07, 14.36, 19.12], [2.07, 13.52, 21.52], [2.07, 17.74, 21.52], [4.13, 16.85, 22.67], [4.11, 14.34, 22.75], [3.67, 13.62, 25.16], [0.9, 17.64, 24.92], [3.14, 16.9, 26.35], [1.57, 14.23, 26.5], [3.42, 6.47, 37.6], [1.35, 8.5, 37.8], [1.35, 8.5, 34.8], [3.42, 6.48, 34.81], [3.41, 6.49, 31.97], [1.34, 8.52, 31.85], [1.35, 8.47, 28.95], [3.42, 6.47, 29.05], [3.42, 2.42, 37.6], [1.35, 4.44, 37.8], [1.35, 4.45, 34.8], [3.42, 2.42, 34.81], [3.41, 2.42, 31.9], [1.34, 4.45, 31.88], [1.32, 4.52, 29.08], [3.44, 2.48, 28.91], [3.42, 18.64, 37.6], [1.35, 0.39, 37.8], [1.35, 0.39, 34.8], [3.42, 18.64, 34.81], [3.41, 18.64, 31.89], [1.34, 0.39, 31.82], [1.37, 0.41, 28.89], [3.44, 18.67, 28.96], [3.42, 14.58, 37.6], [1.35, 16.61, 37.8], [1.35, 16.62, 34.8], [3.42, 14.59, 34.81], [3.41, 14.58, 31.97], [1.34, 16.62, 31.78], [1.29, 16.53, 28.83], [3.43, 14.56, 29.16], [3.42, 10.53, 37.6], [1.35, 12.56, 37.8], [1.35, 12.56, 34.8], [3.42, 10.53, 34.81], [3.4, 10.53, 31.86], [1.33, 12.55, 31.82], [1.35, 12.62, 28.89], [3.43, 10.54, 28.81]], "largest_force_eV_per_A": 0.017}, "notes_on_the_results": {"warnings": ["The Fermi level has reached r²SCAN's own conduction band, whose carriers hold it back, so the barriers are less sure. The edges are read just behind the relaxed atoms."]}, "run_times": ["structure search with the learned potential PET-MAD and D3 (112 atoms): 157 s on 16 vCPUs (AMD EPYC).", "r²SCAN+rVV10 potentials and edges of a bulk crystal in our DFT code (4 atoms): 5 s on 16 vCPUs (Intel Xeon).", "HSE06 band edges of a bulk crystal in our DFT code (4 atoms): 23 s on 16 vCPUs (Intel Xeon).", "r²SCAN+rVV10 relaxation of a slab in our DFT code, 3 runs (40 to 112 atoms): 65 to 435 s each on 16 vCPUs (AMD EPYC, Intel Xeon).", "r²SCAN+rVV10 single point of a slab in our DFT code, 3 runs (40 to 112 atoms): 29 to 312 s each on 16 vCPUs (AMD EPYC, Intel Xeon)."]}